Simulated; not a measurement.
{"formula": "Ca2Pd9Sn3", "space_group": "Cmcm", "property": "plasma frequency and Fermi velocity", "method": {"name": "r²SCAN", "program": "The DFT code and BoltzTraP2 26.3.1", "known_error": "In our tests on 28 metals, its plasma frequencies missed the measured ones by 13% in the median and were mostly too high, most of all in the magnets Fe and FeSn, at 1.7 and 2.6 times the measured."}, "notes": ["BoltzTraP2 interpolated the bands from 3704 irreducible k-points. The sums over the Fermi surface are at 300 K, without spin–orbit coupling. The plasma frequency is Drude's, unscreened. All electrons are taken to have one mean free path λ, which isn't calculated. Correlations that make electrons heavier are left out."], "values": {"plasma_frequency_eV": 3.5, "rms_fermi_velocity_1e5_m_per_s": 4.45, "resistivity_times_mean_free_path_1e-16_ohm_m2": 19.3, "lowest_plasma_frequency_eV": 3.21, "highest_plasma_frequency_eV": 3.76, "resistivity_times_mean_free_path_along_best_axis_1e-16_ohm_m2": 17.8, "resistivity_times_mean_free_path_along_worst_axis_1e-16_ohm_m2": 20.7}, "structure": {"cell": {"a": 13.865, "b": 8.005, "c": 9.252}, "sites": [["Ca", "8g", 0.1569, 0.1738, 0.25], ["Pd", "4c", 0, 0.8573, 0.25], ["Pd", "8f", 0, 0.3343, 0.0364], ["Pd", "8g", 0.0971, 0.552, 0.25], ["Pd", "16h", 0.1666, 0.1711, 0.5816], ["Sn", "4a", 0, 0, 0], ["Sn", "8e", 0.3211, 0, 0]], "relaxed_in": "r²SCAN", "starting_structure": "a guess, made by putting other elements into another crystal's structure, and relaxing or resizing it with learned potentials"}, "ground_state": {"method": "r²SCAN", "program": "dft", "energy_above_hull_meV_per_atom": 0, "magnetic_order": "none"}, "notes_on_the_results": {"notes": ["The plasma frequency is 3.76 eV along b, 3.52 along c and 3.21 along a, with a root mean square of 3.50. On their own k-mesh, these sums have 0.43 states per eV and atom at the Fermi level.", "The resistivity times λ is 17.8 × 10⁻¹⁶ Ω m² along b, 19.7 along c and 20.7 along a, with a harmonic mean of 19.3."]}, "run_times": {"this_property": ["r²SCAN single point with band energies, 23 runs (28 atoms, 96 k-points): from 45 s (bands at 36 k-points) to 5.4 min (bands at 320 k-points) on 16 vCPUs, summing to 64 min.", "BoltzTraP2, band interpolation and Boltzmann transport, 5 runs (28 atoms, 12 bands): from 2 s (36 irreducible k-points) to 14 s (1,304 irreducible k-points) on 4 vCPUs (AMD EPYC), summing to 30 s.", "BoltzTraP2, band interpolation and Boltzmann transport (28 atoms, 12 bands, 3,704 irreducible k-points): 48 s on 32 vCPUs (AMD EPYC).", "Together these used 17 vCPU-hours."]}}